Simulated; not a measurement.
{"formula": "Zr5InSb2", "space_group": "I4/mcm", "property": "orbital make-up of the electronic states", "method": {"name": "r²SCAN, with Löwdin's projections of the states", "program": "our DFT code", "known_error": "In our tests on 61 crystals, our DFT code and VASP agreed within 0.05 eV on a centre and 1 point on a share nine times in ten, but another choice of orbitals often changes a share by 10 to 60% of itself, and typically moves a centre by 0.1 eV, or by 0.3 for an early metal's d and 0.7 for a metal's p."}, "notes": ["Our DFT code projects the states on free atoms' orbitals, made orthogonal by Löwdin's method, and our own script averages over energy, so counts and shares are approximate.", "A shell's centre is the mean energy of the middle 80% of its filled states, over all its element's atoms, and its marks are the means around their 10% and 90% points. Its count includes its share of the bonds, so a formally empty shell has one too.", "Energies are from the Fermi level, and states are counted down to −17 eV. A shell may have gaps between its marks, so its centre is a mean and needn't be a level. Weight in a distant band can pull a mark far out, and the centre too.", "Densities of states are of both spins, and are converged to about 5%, except beside narrow peaks and in dips. Those at the Fermi level are averaged over about 0.1 eV, so beside a steep edge they take in its tail.", "The rest of the states lies in shells that aren't named, such as most elements' outer s, or in no orbital, as between the atoms. Most metals' empty p shells aren't projected on, so their neighbours' counts and shares take in part of that weight.", "These states are calculated without spin–orbit coupling, which would split In 5p and Sb 5p."], "values": {"filled_shells": {"Zr 4d": {"electrons_per_atom": 3.2, "centre_eV": -1.7, "lower_mark_eV": -5.1, "upper_mark_eV": -0.4}, "In 5s": {"electrons_per_atom": 1.1, "centre_eV": -6.34, "lower_mark_eV": -7.9, "upper_mark_eV": -2.9}, "In 5p": {"electrons_per_atom": 2.5, "centre_eV": -2.59, "lower_mark_eV": -6.1, "upper_mark_eV": -1.0}, "Sb 5s": {"electrons_per_atom": 1.5, "centre_eV": -10.26, "lower_mark_eV": -10.8, "upper_mark_eV": -8.7}, "Sb 5p": {"electrons_per_atom": 3.6, "centre_eV": -3.67, "lower_mark_eV": -5.0, "upper_mark_eV": -2.2}}, "states_at_the_fermi_level_per_eV_per_atom": 0.55, "mean_states_per_eV_per_atom_in_ranges_from_the_fermi_level": {"−1.5 to 0 eV": 0.9, "−0.3 to 0 eV": 0.51, "0 to 0.3 eV": 0.75, "0 to 1.5 eV": 0.65}, "shares_at_the_fermi_level_percent": {"Zr 4d": 85, "Sb 5p": 3, "In 5p": 3, "the rest": 8}, "states_at_the_fermi_level_per_eV_per_atom_of_its_element": {"Zr 4d": 0.76, "In 5s": 0.006, "In 5p": 0.14, "Sb 5s": 0.009, "Sb 5p": 0.073}}, "structure": {"cell": {"a": 11.234, "c": 5.658}, "sites": [["Zr", "4b", 0, 0.5, 0.25], ["Zr", "16k", 0.0778, 0.2226, 0], ["In", "4a", 0, 0, 0.25], ["Sb", "8h", 0.1632, 0.6632, 0]], "relaxed_in": "r²SCAN", "starting_structure": "a guess, made by putting other elements into another crystal's structure, and relaxing or resizing it with learned potentials"}, "ground_state": {"method": "r²SCAN", "program": "our DFT code", "energy_above_hull_meV_per_atom": 0, "magnetic_order": "none"}, "notes_on_the_results": {"notes": ["Within 1.5 eV of the Fermi level the density of states, per eV and atom and averaged over about 0.1 eV, is highest (1.53) at −0.80 eV. It stays above half of that from −1.03 to −0.38 eV. Within 1.5 eV of the Fermi level it is lowest (0.41) at +0.75 eV."]}, "run_times": {"this_property": ["Our DFT code, r²SCAN single point with density of states (16 atoms, 7×7×7 k-mesh, 13×13×13 k-mesh for the density of states): 68 s on 16 vCPUs (AMD EPYC)."]}}